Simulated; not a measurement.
{"series": "Re clusters on monolayer h-BN", "what_changes": "the number of atoms", "about": "These values are gathered from the members' own records, and the series may have further members that aren't given here. A pair of members is compared in the methods that have both. The methods disagree on it if two put it in opposite orders, each by more than any stated margin, and it's otherwise too close to tell if one is within that margin. Signs are counted likewise. A percentage is null where the mean size is within the margin. Agreement between methods doesn't show that they're right.", "quantities": [{"quantity": "heaped less flat, for the whole cluster (positive if flat is lower), in eV", "methods_and_checks": ["Slab DFT in our DFT code, on the lowest flat and heaped clusters that a search with learned potentials and DFT found. Each semilocal method relaxed those, and any hybrid's or VASP's values are single points. A positive binding is a gain. One that breaks or much stretches a bond of the slab counts as reacted, and is used only where no other was found, or where most clusters react. A cluster is heaped if an atom sits on top of others, or stands over 1.2 Å above one and clearly further from the slab, so an upright one counts. Any other is called flat, and can be tilted, puckered or even three-dimensional. Either may be a saddle. This method missed our own marks against measurements. In r²SCAN+rVV10, dimers' binding on metals had a median error of 47% (0.09 eV; always guessing the measured median gives 34%), too strong in 6 of 14, with the right sign in 10 of 11 changes over 0.1 eV. Lone atoms' binding, nearly all on metals, had a median error of 26% (0.53 eV; always guessing the measured median gives 15%), too strong in 21 of 26, with the right sign in 48 of 62 changes over 0.1 eV. Whether the flat cluster of six is the lower gave the observed wetting in 50 of 59 pairs, and wrongly said 'wets' in 9 and 'does not wet' in 0, while guessing that metals alone are wetted gets 50. No nitride, silica or passivated face was among these. The search can miss a form's lowest cluster, and the slab, its mesh or a sheet's cell can be too small. A search of twice the effort from another seed, on 25 random pairs whose surface mostly stays intact, ended over 0.1 eV lower for 8 of 129 structures and as much higher for 1 (by at most 1.2 eV, or 11% of that one's binding against free atoms). It found 6 forms that the first hadn't, and missed 3. With a denser mesh (and a metal one layer thicker) or a wider sheet, the binding per atom of 12 clusters of four against free atoms moved by at most 0.09 eV (2%). Heaped less flat moved by at most 0.11 eV (10% of its mean size), but for one case whose new search missed the lowest heap, by 2.0 eV."], "members": [{"member": "2 atoms", "r²SCAN+rVV10": -0.17, "PBEsol": -0.36, "rev-vdW-DF2": -0.32, "HSE06+D3(BJ)": -0.27}, {"member": "3 atoms", "note": "Its flat form's atoms differ in height by 1.1 Å, so that form isn't a level layer.", "r²SCAN+rVV10": -0.49, "PBEsol": -0.37, "rev-vdW-DF2": -0.51}, {"member": "4 atoms", "note": "Its flat form's atoms differ in height by 1.0 Å, so that form isn't a level layer. Its own record lists doubts.", "r²SCAN+rVV10": 0.19, "PBEsol": 0.01, "rev-vdW-DF2": 0.08, "HSE06+D3(BJ)": 0.28}, {"member": "5 atoms", "note": "Its own record lists doubts.", "r²SCAN+rVV10": -2.58, "PBEsol": -2.59, "rev-vdW-DF2": -2.74}, {"member": "6 atoms", "note": "Its flat form's atoms differ in height by 1.2 Å, so that form isn't a level layer. Its own record lists doubts.", "r²SCAN+rVV10": -4.13, "PBEsol": -4.21, "HSE06+D3(BJ)": -3.62}], "agreement": {"margin": 0.05, "all methods": {"on_each_member's_sign": {"agree": 4, "disagree": 0, "too_close_to_tell": 1}, "on_each_pair's_order": {"agree": 9, "disagree": 0, "too_close_to_tell": 1}}, "PBEsol against r²SCAN+rVV10": {"on_each_member's_sign": {"agree": 4, "disagree": 0, "too_close_to_tell": 1}, "on_each_pair's_order": {"agree": 9, "disagree": 0, "too_close_to_tell": 1}, "mean_difference": -0.068, "mean_absolute_difference_as_percent_of_the_mean_size": 7.7, "mean_absolute_difference_in_changes_between_members_as_percent_of_their_mean_size": 7.1}, "rev-vdW-DF2 against r²SCAN+rVV10": {"on_each_member's_sign": {"agree": 4, "disagree": 0}, "on_each_pair's_order": {"agree": 6, "disagree": 0}, "mean_difference": -0.11, "mean_absolute_difference_as_percent_of_the_mean_size": 12.8, "mean_absolute_difference_in_changes_between_members_as_percent_of_their_mean_size": 5.3}, "HSE06+D3(BJ) against r²SCAN+rVV10": {"on_each_member's_sign": {"agree": 3, "disagree": 0}, "on_each_pair's_order": {"agree": 3, "disagree": 0}, "mean_difference": 0.167, "mean_absolute_difference_as_percent_of_the_mean_size": 15.6, "mean_absolute_difference_in_changes_between_members_as_percent_of_their_mean_size": 14.1}}}, {"quantity": "binding of the last atom, against a lone adatom, in eV", "methods_and_checks": ["Slab DFT in our DFT code, on the lowest flat and heaped clusters that a search with learned potentials and DFT found. Each semilocal method relaxed those, and any hybrid's or VASP's values are single points. A positive binding is a gain. One that breaks or much stretches a bond of the slab counts as reacted, and is used only where no other was found, or where most clusters react. A cluster is heaped if an atom sits on top of others, or stands over 1.2 Å above one and clearly further from the slab, so an upright one counts. Any other is called flat, and can be tilted, puckered or even three-dimensional. Either may be a saddle. This method missed our own marks against measurements. In r²SCAN+rVV10, dimers' binding on metals had a median error of 47% (0.09 eV; always guessing the measured median gives 34%), too strong in 6 of 14, with the right sign in 10 of 11 changes over 0.1 eV. Lone atoms' binding, nearly all on metals, had a median error of 26% (0.53 eV; always guessing the measured median gives 15%), too strong in 21 of 26, with the right sign in 48 of 62 changes over 0.1 eV. Whether the flat cluster of six is the lower gave the observed wetting in 50 of 59 pairs, and wrongly said 'wets' in 9 and 'does not wet' in 0, while guessing that metals alone are wetted gets 50. No nitride, silica or passivated face was among these. The search can miss a form's lowest cluster, and the slab, its mesh or a sheet's cell can be too small. A search of twice the effort from another seed, on 25 random pairs whose surface mostly stays intact, ended over 0.1 eV lower for 8 of 129 structures and as much higher for 1 (by at most 1.2 eV, or 11% of that one's binding against free atoms). It found 6 forms that the first hadn't, and missed 3. With a denser mesh (and a metal one layer thicker) or a wider sheet, the binding per atom of 12 clusters of four against free atoms moved by at most 0.09 eV (2%). Heaped less flat moved by at most 0.11 eV (10% of its mean size), but for one case whose new search missed the lowest heap, by 2.0 eV."], "members": [{"member": "2 atoms", "r²SCAN+rVV10": 3.68, "PBEsol": 5.57, "rev-vdW-DF2": 4.51, "HSE06+D3(BJ)": 2.63}, {"member": "3 atoms", "note": "Its flat form's atoms differ in height by 1.1 Å, so that form isn't a level layer.", "r²SCAN+rVV10": 3.86, "PBEsol": 4.89, "rev-vdW-DF2": 4.35}, {"member": "4 atoms", "note": "Its flat form's atoms differ in height by 1.0 Å, so that form isn't a level layer. Its own record lists doubts.", "r²SCAN+rVV10": 5.08, "PBEsol": 5.83, "rev-vdW-DF2": 5.34}, {"member": "5 atoms", "note": "Its own record lists doubts.", "r²SCAN+rVV10": 5.21, "PBEsol": 6.63, "rev-vdW-DF2": 5.51}, {"member": "6 atoms", "note": "Its flat form's atoms differ in height by 1.2 Å, so that form isn't a level layer. Its own record lists doubts.", "r²SCAN+rVV10": 6.8, "PBEsol": 7.87, "rev-vdW-DF2": 7.17}], "agreement": {"margin": 0.05, "all methods": {"on_each_member's_sign": {"agree": 5, "disagree": 0}, "on_each_pair's_order": {"agree": 9, "disagree": 1}}, "PBEsol against r²SCAN+rVV10": {"on_each_member's_sign": {"agree": 5, "disagree": 0}, "on_each_pair's_order": {"agree": 9, "disagree": 1}, "mean_difference": 1.23, "mean_absolute_difference_as_percent_of_the_mean_size": 25.0, "mean_absolute_difference_in_changes_between_members_as_percent_of_their_mean_size": 35.2}, "rev-vdW-DF2 against r²SCAN+rVV10": {"on_each_member's_sign": {"agree": 5, "disagree": 0}, "on_each_pair's_order": {"agree": 9, "disagree": 1}, "mean_difference": 0.45, "mean_absolute_difference_as_percent_of_the_mean_size": 9.1, "mean_absolute_difference_in_changes_between_members_as_percent_of_their_mean_size": 17.5}}}, {"quantity": "energy per atom over the bulk metal, in eV", "methods_and_checks": ["Slab DFT in our DFT code, on the lowest flat and heaped clusters that a search with learned potentials and DFT found. Each semilocal method relaxed those, and any hybrid's or VASP's values are single points. A positive binding is a gain. One that breaks or much stretches a bond of the slab counts as reacted, and is used only where no other was found, or where most clusters react. A cluster is heaped if an atom sits on top of others, or stands over 1.2 Å above one and clearly further from the slab, so an upright one counts. Any other is called flat, and can be tilted, puckered or even three-dimensional. Either may be a saddle. This method missed our own marks against measurements. In r²SCAN+rVV10, dimers' binding on metals had a median error of 47% (0.09 eV; always guessing the measured median gives 34%), too strong in 6 of 14, with the right sign in 10 of 11 changes over 0.1 eV. Lone atoms' binding, nearly all on metals, had a median error of 26% (0.53 eV; always guessing the measured median gives 15%), too strong in 21 of 26, with the right sign in 48 of 62 changes over 0.1 eV. Whether the flat cluster of six is the lower gave the observed wetting in 50 of 59 pairs, and wrongly said 'wets' in 9 and 'does not wet' in 0, while guessing that metals alone are wetted gets 50. No nitride, silica or passivated face was among these. The search can miss a form's lowest cluster, and the slab, its mesh or a sheet's cell can be too small. A search of twice the effort from another seed, on 25 random pairs whose surface mostly stays intact, ended over 0.1 eV lower for 8 of 129 structures and as much higher for 1 (by at most 1.2 eV, or 11% of that one's binding against free atoms). It found 6 forms that the first hadn't, and missed 3. With a denser mesh (and a metal one layer thicker) or a wider sheet, the binding per atom of 12 clusters of four against free atoms moved by at most 0.09 eV (2%). Heaped less flat moved by at most 0.11 eV (10% of its mean size), but for one case whose new search missed the lowest heap, by 2.0 eV."], "members": [{"member": "2 atoms", "r²SCAN+rVV10": 5.9, "PBEsol": 5.9, "rev-vdW-DF2": 5.63}, {"member": "3 atoms", "note": "Its flat form's atoms differ in height by 1.1 Å, so that form isn't a level layer.", "r²SCAN+rVV10": 5.23, "PBEsol": 5.2, "rev-vdW-DF2": 4.94}, {"member": "4 atoms", "note": "Its flat form's atoms differ in height by 1.0 Å, so that form isn't a level layer. Its own record lists doubts.", "r²SCAN+rVV10": 4.59, "PBEsol": 4.61, "rev-vdW-DF2": 4.34}, {"member": "5 atoms", "note": "Its own record lists doubts.", "r²SCAN+rVV10": 4.18, "PBEsol": 4.1, "rev-vdW-DF2": 3.95}, {"member": "6 atoms", "note": "Its flat form's atoms differ in height by 1.2 Å, so that form isn't a level layer. Its own record lists doubts.", "r²SCAN+rVV10": 3.64, "PBEsol": 3.55, "rev-vdW-DF2": 3.41}], "agreement": {"margin": 0.04, "all methods": {"on_each_member's_sign": {"agree": 5, "disagree": 0}, "on_each_pair's_order": {"agree": 10, "disagree": 0}}, "PBEsol against r²SCAN+rVV10": {"on_each_member's_sign": {"agree": 5, "disagree": 0}, "on_each_pair's_order": {"agree": 10, "disagree": 0}, "mean_difference": -0.036, "mean_absolute_difference_as_percent_of_the_mean_size": 0.9, "mean_absolute_difference_in_changes_between_members_as_percent_of_their_mean_size": 5.4}, "rev-vdW-DF2 against r²SCAN+rVV10": {"on_each_member's_sign": {"agree": 5, "disagree": 0}, "on_each_pair's_order": {"agree": 10, "disagree": 0}, "mean_difference": -0.254, "mean_absolute_difference_as_percent_of_the_mean_size": 5.4, "mean_absolute_difference_in_changes_between_members_as_percent_of_their_mean_size": 2.9}}}]}